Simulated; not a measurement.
{"formula": "Sr3PBr3", "space_group": "I4_132", "property": "lattice thermal conductivity", "of": {"temperature_K": 300}, "method": {"name": "the phonons' Boltzmann equation with three-phonon, four-phonon and isotope scattering, and wave-like tunnelling between branches, on forces from r²SCAN+rVV10", "program": "The DFT code, phono3py 4.13 and FourPhonon 1.3, with our own scripts for the force constants and the isotopes' scattering", "known_error": "In our test of r²SCAN near 300 K on 44 crystals that are bonded in three dimensions, it lay typically 13% above single crystals' measured values and 50% above polycrystals', and one in ten was off by a factor of 2. Our tests used an earlier version of our scripts."}, "notes": ["The crystal is taken as perfectly ordered, and any mixing of its elements on one kind of site, as in a solid solution, would usually lower the conductivity, and greatly if their masses differ widely.", "The conductivity is a mean over directions, for the perfect lattice as it is at 0 K, whether or not that survives to this temperature.", "The force constants were fitted to the forces in 46 randomly displaced supercells, with Born charges found by perturbation theory with r²SCAN.", "The strongest bonds set the cubic forces' share, which says little of a loosely held atom.", "The carriers' medians are weighted by the heat that each mode carries, and that of the free path needn't be the product of the other two. These medians follow whichever modes still carry the heat, so more scattering can raise them.", "Branches are counted from the lowest at each wavevector.", "The phonons' mesh has 125 wavevectors, and a listed mode's share of the heat is that of all its equivalent wavevectors together. The modes nearest Γ also stand for the longer waves that the mesh misses, so their shares, and those of the lowest frequencies, depend on the mesh.", "Tunnelling between branches is in the conductivity, and is left out of the shares of the heat and of the medians.", "Wavevectors q are in the reciprocal axes of the conventional cell.", "The remaining notes are on the crystal's structure and ground state.", "The gap in r²SCAN+rVV10 is typically 20 to 30% too narrow, by our tests."], "caution": "The crystal's structure or ground state is in some doubt; see the notes after the results.", "structure": {"cell": {"a": 12.379}, "sites": [["Sr", "24g", 0.125, 0.1173, 0.3673], ["P", "8a", 0.125, 0.125, 0.125], ["Br", "24h", 0.125, 0.376, 0.874]], "relaxed_in": "r²SCAN+rVV10", "starting_structure": "a guess, made by putting other elements into another crystal's structure, and relaxing or resizing it with learned potentials"}, "values": {"conductivity_W_per_m_K": 1.5, "isotopically_pure_conductivity_W_per_m_K": 1.5, "conductivity_in_100_nm_grains_W_per_m_K": 1.0, "frequency_below_which_heat_is_carried_in_100_nm_grains_cm-1": {"50%": 43, "90%": 101}, "percent_of_heat_by_the_lowest_three_branches_in_100_nm_grains": 46, "lattice_thermal_diffusivity_mm2_per_s": 1.3, "isochoric_heat_capacity_MJ_per_m3_K": 1.18, "heat_carriers": {"median_free_path_nm": 22, "median_speed_km_per_s": 1.5, "median_lifetime_ps": 17, "percent_of_heat_capacity_that_carries_half_the_heat": 0.89}, "frequency_below_which_heat_is_carried_cm-1": {"50%": 25, "90%": 83}, "percent_of_heat_by_frequency_cm-1": {"0 to 20": 37, "20 to 40": 26, "40 to 60": 16, "60 to 80": 10, "80 to 100": 4, "100 to 120": 3, "over 120": 3}, "percent_of_heat_by_branch": {"1": 38, "2": 14, "3": 11, "4": 1, "5": 3, "6": 2, "7 to 84": 32}, "modes_that_carry_the_most_heat": [{"branch": 1, "at": "q = (1/5, 1/5, 0)", "equivalent_wavevectors": 12, "frequency_cm-1": 12, "speed_km_per_s": 1.5, "lifetime_ps": 170, "percent_of_heat": 23.5}, {"branch": 3, "at": "q = (1/5, 1/5, 0)", "equivalent_wavevectors": 12, "frequency_cm-1": 25, "speed_km_per_s": 3.0, "lifetime_ps": 17, "percent_of_heat": 8.8}, {"branch": 1, "at": "q = (2/5, 0, 0)", "equivalent_wavevectors": 6, "frequency_cm-1": 17, "speed_km_per_s": 1.5, "lifetime_ps": 100, "percent_of_heat": 5.2}, {"branch": 2, "at": "q = (2/5, 0, 0)", "equivalent_wavevectors": 6, "frequency_cm-1": 17, "speed_km_per_s": 1.5, "lifetime_ps": 89, "percent_of_heat": 4.8}, {"branch": 2, "at": "q = (1/5, 1/5, 0)", "equivalent_wavevectors": 12, "frequency_cm-1": 19, "speed_km_per_s": 2.2, "lifetime_ps": 13, "percent_of_heat": 3.5}, {"branch": 1, "at": "q = (2/5, 1/5, 1/5)", "equivalent_wavevectors": 24, "frequency_cm-1": 26, "speed_km_per_s": 1.9, "lifetime_ps": 12, "percent_of_heat": 3.4}, {"branch": 1, "at": "q = (3/5, 1/5, 0)", "equivalent_wavevectors": 24, "frequency_cm-1": 25, "speed_km_per_s": 0.91, "lifetime_ps": 40, "percent_of_heat": 2.5}, {"branch": 2, "at": "q = (2/5, 1/5, 1/5)", "equivalent_wavevectors": 24, "frequency_cm-1": 26, "speed_km_per_s": 1.7, "lifetime_ps": 9.6, "percent_of_heat": 2.4}], "heat_capacity_weighted_anharmonic_linewidth_percent_of_frequency": 1.4, "cubic_forces_at_classical_thermal_displacements_percent_of_harmonic": 22, "four_phonon_percent_of_heat_carrying_phonons_scattering": 10, "tunnelling_percent_of_conductivity": 13}, "ground_state": {"method": "r²SCAN+rVV10", "program": "dft", "energy_above_hull_meV_per_atom": 0, "magnetic_order": "none"}, "notes_on_the_results": {"notes": ["The isotopes' scattering is by Tamura's formula, with each atom's density of modes from our own sum over 11,904 wavevectors, in place of phono3py's widths. The Boltzmann equation's time includes two further solutions that were made as checks.", "The conductivity may not be converged, since in the relaxation-time approximation it changes by 13% between a coarser mesh of phonons and this one.", "The conductivity would be 12% higher without four-phonon scattering, and unchanged in the relaxation-time approximation.", "Our own correction for the longest sound waves, which phono3py's mesh samples poorly, gives 16% of the conductivity.", "The grains' walls are taken to scatter every phonon. The conductivity in grains includes 0.19 W/(m K) of tunnelling, which was calculated again with the walls' scattering added to the modes' widths.", "Tunnelling isn't calculated again for the mean values without four-phonon scattering and with one isotope of each element, but is held at 0.19 W/(m K).", "By the fitted force constants, the lowest optical mode at Γ is 47 cm⁻¹, with 67% of its kinetic energy on Br and 33% on Sr; and the lowest mode of the waves that double the cell, at N, is 24 cm⁻¹, moving the atoms mostly across the wavevector, with 51% of its kinetic energy on Sr and 43% on Br. Under 40 cm⁻¹ the fit can be off by tens of cm⁻¹, and can hide a weak instability. A mode can be low because its atoms are heavy, so these shares needn't show which atom is held most loosely.", "A separate calculation of its harmonic spectrum, by frozen waves, found no imaginary mode at its own wavevectors.", "The remaining notes are on the crystal's structure and ground state.", "Learned potentials relaxed some other structures of this formula and put them higher, and DFT didn't calculate them, so one may still be lower."]}, "run_times": {"this_property": ["Drawing of randomly displaced supercells: 2 s on 4 vCPUs (AMD EPYC).", "r²SCAN+rVV10 single point, 50 runs: from 9 s (84 atoms, 2 k-points) to 92 s (112 atoms, 4 k-points) on 16 vCPUs, summing to 26 min.", "r²SCAN DFPT permittivity and Born charges with their ground state (28 atoms, 3×3×3 k-mesh, further k-points of its own for the field's response): 55 s on 16 vCPUs (Intel Xeon).", "phono3py and FourPhonon, phonon Boltzmann transport with three-phonon scattering and randomly sampled four-phonon processes, after a fit of force constants to given forces (28 atoms, 125 three-phonon q-points): 2.6 min on 16 vCPUs (AMD EPYC).", "Together these used 7.8 vCPU-hours."]}}